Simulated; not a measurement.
{"formula": "CaNi2Al3", "space_group": "P6/mmm", "property": "orbital make-up of the electronic states", "method": {"name": "r²SCAN, with Löwdin's projections of the states", "program": "our DFT code", "known_error": "In our tests on 61 crystals, our DFT code and VASP agreed within 0.05 eV on a centre and 1 point on a share nine times in ten, but another choice of orbitals often changes a share by 10 to 60% of itself, and typically moves a centre by 0.1 eV, or by 0.3 for an early metal's d and 0.7 for a metal's p."}, "notes": ["Our DFT code projects the states on free atoms' orbitals, made orthogonal by Löwdin's method, and our own script averages over energy, so counts and shares are approximate.", "A shell's centre is the mean energy of the middle 80% of its filled states, over all its element's atoms, and its marks are the means around their 10% and 90% points. Its count includes its share of the bonds, so a formally empty shell has one too.", "Energies are from the Fermi level, and states are counted down to −12 eV, or −17 for Al 3p. A shell may have gaps between its marks, so its centre is a mean and needn't be a level. Weight in a distant band can pull a mark far out, and the centre too.", "Densities of states are of both spins, and are converged to about 5%, except beside narrow peaks and in dips. Those at the Fermi level are averaged over about 0.1 eV, so beside a steep edge they take in its tail.", "The rest of the states lies in shells that aren't named, such as most elements' outer s, or in no orbital, as between the atoms. Most metals' empty p shells aren't projected on, so their neighbours' counts and shares take in part of that weight.", "The empty d shell of Ca is projected on for the shares, and not for the counts.", "The d shell of Ca is wide enough to take in part of the neighbours' states, so its weight at the Fermi level can be too high."], "values": {"filled_shells": {"Ni 3d": {"electrons_per_atom": 9.0, "centre_eV": -2.02, "lower_mark_eV": -3.2, "upper_mark_eV": -1.0}, "Al 3p": {"electrons_per_atom": 2.5, "centre_eV": -3.27, "lower_mark_eV": -6.9, "upper_mark_eV": -0.6}}, "states_at_the_fermi_level_per_eV_per_atom": 0.42, "mean_states_per_eV_per_atom_in_ranges_from_the_fermi_level": {"−1.5 to 0 eV": 0.71, "−0.3 to 0 eV": 0.46, "0 to 0.3 eV": 0.4, "0 to 1.5 eV": 0.34}, "shares_at_the_fermi_level_percent": {"Al 3p": 40, "Ni 3d": 29, "Ca 3d": 15, "the rest": 15}, "states_at_the_fermi_level_per_eV_per_atom_of_its_element": {"Ca 3d": 0.39, "Ni 3d": 0.37, "Al 3p": 0.34}}, "structure": {"cell": {"a": 9.051, "c": 4.047}, "sites": [["Ca", "1a", 0, 0, 0], ["Ca", "2d", "1/3", "2/3", 0.5], ["Ni", "6l", 0.1792, 0.3584, 0], ["Al", "3f", 0.5, 0, 0], ["Al", "6k", 0.2979, 0, 0.5]], "relaxed_in": "r²SCAN", "starting_structure": "a guess, made by putting other elements into another crystal's structure, and relaxing or resizing it with learned potentials"}, "ground_state": {"method": "r²SCAN", "program": "our DFT code", "energy_above_hull_meV_per_atom": 23, "magnetic_order": "none"}, "notes_on_the_results": {"notes": ["Within 1.5 eV of the Fermi level the density of states, per eV and atom and averaged over about 0.1 eV, is highest (1.57) at the lower end of that range. Within 1.5 eV of the Fermi level it is lowest (0.29) at +0.35 eV."]}, "run_times": {"this_property": ["Our DFT code, r²SCAN single point with density of states, 2 runs (18 atoms, 225 k-points, 1,296-point k-mesh for the density of states): 17 to 38 s each on 16 vCPUs.", "Of these, the runs added for the analysis of the shells (methods run: r²SCAN) used 10 vCPU-minutes.", "Of these, the runs added for the analysis of the Fermi level (methods run: r²SCAN) used 4.5 vCPU-minutes.", "A calculation may also rest on runs that weren't added for it."]}}